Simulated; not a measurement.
{"material": "amorphous Al₄₈Si₄₅Y₇ oxide", "family": "silicate, aluminate and oxynitride glasses", "design": {"Al": 48, "Mg": 0, "Sr": 0, "La": 0, "Y": 7, "Sc": 0, "Ta": 0, "Ti": 0, "nitrogen": 0}, "nominal_atomic_percent": {"Al": 17.61, "Si": 16.51, "Y": 2.57, "O": 63.3}, "method": "One small cell of this glass, which a learned potential quenched from the melt. r²SCAN in the DFT code relaxed the atoms without spin, in a cell whose volume the potential had set, and HSE06 was run on the result. A gap lies between a cell's highest filled and lowest empty levels at Γ, so tail and defect states count. The formation energy is from the elements' crystals and O₂ and N₂ molecules, with no correction. The quench is many orders of magnitude faster than any real melt's, and the glass has no hydrogen or pores, so a deposited film may be denser or lighter. This composition may crystallise or unmix when it is really melted.", "check_against_measurements": "None of these values has been checked against measurements.", "atoms_in_the_cell": {"Al": 14, "O": 50, "Si": 13, "Y": 2}, "shows_crystalline_order": false, "formation_energy_ev_per_atom": -3.051, "r2scan_gap_ev": 4.844, "hse06_gap_ev": 5.961, "relaxation": {"converged": true, "steps": 5, "energy_change_ev": -0.056, "largest_force_left_ev_per_angstrom": 0.046}, "structure_from_the_learned_potential": {"cubic_cell_side_angstrom": 10.202, "positions_angstrom": {"Al": [[3.487, 3.187, 2.567], [8.015, 10.125, 8.606], [2.467, 5.17, 4.127], [4.049, 8.739, 7.233], [1.02, 5.358, 7.251], [9.308, 9.847, 5.831], [8.921, 6.71, 5.771], [6.886, 7.911, 6.713], [7.546, 6.489, 3.311], [1.362, 7.737, 5.443], [0.433, 0.743, 8.851], [6.038, 7.773, 9.457], [1.065, 9.818, 3.32], [6.471, 4.763, 7.178]], "O": [[9.147, 7.42, 0.456], [4.987, 5.335, 7.786], [2.826, 8.185, 6.178], [2.008, 7.11, 0.693], [8.959, 4.67, 10.114], [5.301, 10.046, 2.61], [1.695, 4.582, 5.802], [2.45, 3.269, 3.992], [9.042, 6.491, 4.103], [5.359, 8.326, 6.097], [7.643, 5.76, 1.729], [5.095, 3.35, 3.274], [2.359, 5.809, 8.21], [0.399, 2.329, 5.385], [2.795, 4.854, 2.218], [0.378, 1.144, 3.083], [8.139, 9.326, 2.205], [1.974, 6.831, 4.095], [6.189, 8.608, 0.707], [4.022, 5.564, 0.029], [4.604, 2.535, 8.519], [4.17, 7.089, 2.22], [8.788, 3.046, 3.361], [8.999, 10.015, 10.059], [8.595, 0.851, 4.858], [1.175, 9.348, 9.394], [3.445, 1.66, 1.833], [6.276, 2.824, 0.42], [6.449, 7.865, 3.382], [8.337, 8.405, 5.924], [3.964, 0.158, 7.679], [5.926, 3.729, 5.886], [4.388, 7.637, 8.675], [7.426, 6.182, 6.632], [7.312, 3.602, 8.315], [0.576, 9.042, 1.697], [9.566, 2.212, 9.154], [6.984, 6.313, 9.472], [3.217, 9.466, 0.858], [4.157, 5.425, 4.67], [9.808, 4.472, 7.694], [1.957, 1.613, 8.639], [6.796, 1.085, 8.625], [0.307, 6.803, 6.508], [6.65, 5.143, 3.89], [9.474, 0.078, 7.538], [7.023, 8.673, 8.282], [2.968, 2.264, 6.391], [0.508, 9.187, 4.889], [2.835, 9.709, 3.37]], "Si": [[6.508, 8.997, 2.21], [1.83, 8.718, 0.487], [9.006, 3.654, 8.807], [6.148, 2.447, 9.083], [9.583, 1.891, 4.116], [8.214, 6.083, 0.259], [3.744, 0.125, 2.13], [1.86, 2.964, 5.487], [9.205, 8.951, 1.028], [3.865, 5.989, 8.669], [3.367, 1.62, 7.879], [3.238, 6.193, 1.309], [5.406, 4.384, 4.537]], "Y": [[4.18, 7.79, 4.233], [7.155, 3.602, 2.184]]}}, "structure_relaxed_by_dft": {"cubic_cell_side_angstrom": 10.202, "positions_angstrom": {"Al": [[3.481, 3.181, 2.571], [8.028, 10.134, 8.61], [2.465, 5.172, 4.137], [4.041, 8.749, 7.241], [1.012, 5.362, 7.255], [9.306, 9.851, 5.821], [8.909, 6.707, 5.771], [6.882, 7.924, 6.717], [7.565, 6.474, 3.319], [1.357, 7.735, 5.448], [0.432, 0.754, 8.852], [6.039, 7.776, 9.457], [1.07, 9.82, 3.321], [6.447, 4.755, 7.169]], "O": [[9.116, 7.429, 0.439], [4.958, 5.331, 7.77], [2.821, 8.194, 6.176], [2.043, 7.119, 0.667], [8.941, 4.67, 10.091], [5.305, 10.021, 2.613], [1.693, 4.591, 5.799], [2.449, 3.284, 3.997], [9.064, 6.481, 4.109], [5.347, 8.316, 6.114], [7.638, 5.762, 1.726], [5.087, 3.35, 3.283], [2.343, 5.82, 8.226], [0.417, 2.312, 5.388], [2.805, 4.862, 2.218], [0.406, 1.154, 3.076], [8.14, 9.3, 2.208], [1.979, 6.838, 4.094], [6.202, 8.578, 0.719], [4.036, 5.565, 0.034], [4.598, 2.545, 8.545], [4.177, 7.097, 2.227], [8.811, 3.049, 3.36], [9.014, 10.038, 10.068], [8.606, 0.85, 4.833], [1.196, 9.344, 9.374], [3.464, 1.655, 1.836], [6.307, 2.814, 0.419], [6.457, 7.852, 3.405], [8.326, 8.408, 5.911], [3.968, 0.166, 7.697], [5.914, 3.723, 5.878], [4.385, 7.638, 8.681], [7.408, 6.182, 6.618], [7.293, 3.599, 8.302], [0.579, 9.041, 1.683], [9.54, 2.214, 9.139], [6.973, 6.307, 9.458], [3.207, 9.483, 0.859], [4.156, 5.438, 4.673], [9.797, 4.462, 7.667], [1.949, 1.635, 8.644], [6.784, 1.072, 8.619], [0.297, 6.805, 6.509], [6.651, 5.141, 3.893], [9.481, 0.078, 7.534], [7.034, 8.674, 8.291], [2.981, 2.28, 6.402], [0.505, 9.18, 4.881], [2.841, 9.702, 3.378]], "Si": [[6.508, 8.963, 2.221], [1.835, 8.718, 0.472], [8.981, 3.653, 8.79], [6.142, 2.435, 9.087], [9.6, 1.894, 4.11], [8.2, 6.077, 0.252], [3.749, 0.12, 2.138], [1.868, 2.971, 5.497], [9.203, 8.95, 1.022], [3.857, 5.991, 8.676], [3.37, 1.632, 7.889], [3.259, 6.203, 1.316], [5.396, 4.387, 4.537]], "Y": [[4.167, 7.781, 4.251], [7.167, 3.597, 2.199]]}}, "run_times": ["a learned potential's quench at 7 K/ps in LAMMPS, 4 melts to a run, 4 runs (398 to 403 atoms): 4,520 to 4,750 s each on 4 vCPUs (AMD EPYC).", "a learned potential's quench of 6 small cells in LAMMPS (79 atoms): 179 s on 4 vCPUs (AMD EPYC).", "r²SCAN relaxation, 6 runs (79 atoms): 18 to 70 s each on 16 vCPUs (AMD EPYC, Intel Xeon).", "r²SCAN single point, 6 runs (79 atoms): 5 to 17 s each on 16 vCPUs (AMD EPYC, Intel Xeon).", "HSE06 single point, 6 runs (79 atoms): 15 to 51 s each on 16 vCPUs (AMD EPYC, Intel Xeon)."]}